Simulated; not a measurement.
{"formula": "RaTiO3", "space_group": "Pm-3m", "property": "Bader charges", "method": {"name": "r²SCAN, with Bader's analysis of the density", "program": "our DFT code", "known_error": "In our tests on over 100 crystals, our DFT code's and VASP's mean charges of an element differed by 0.01 e in the median, and by about 0.3 e at most, in perchlorates, where our DFT code's match a calculation with all the electrons."}, "notes": ["A Bader charge is not an oxidation state: in a salt it's usually smaller, and in an alloy it also counts how the atoms share the space.", "Our own script averages the atoms' charges, and gives any maximum of the density on a bond between two like atoms of a non-metal or metalloid to those atoms.", "The values leave out spin–orbit coupling.", "The remaining notes are on the crystal's structure and ground state.", "Nearly all the compounds of Ra from which the hull is built are copies of like elements' compounds, so a missing competing phase is likelier than usual.", "The gap in r²SCAN is typically 20 to 30% too narrow, by our tests.", "With spin–orbit coupling a gap in r²SCAN is usually too narrow, so it needn't be nearer the real one than the gap without."], "caution": "The crystal's structure or ground state is in some doubt; see the notes after the results.", "values": {"mean_charges_e": {"Ra": 1.61, "Ti": 2.31, "O": -1.31}, "mean_basin_volumes_Å3": {"Ra": 22.4, "Ti": 7.2, "O": 12.3}}, "structure": {"cell": {"a": 4.05}, "sites": [["Ra", "1a", 0, 0, 0], ["Ti", "1b", 0.5, 0.5, 0.5], ["O", "3c", 0, 0.5, 0.5]], "relaxed_in": "r²SCAN", "starting_structure": "a guess, made by putting other elements into another crystal's structure, with its cell estimated from like compounds, by learned potentials and a fit to DFT's volumes"}, "ground_state": {"method": "r²SCAN", "program": "our DFT code", "energy_above_hull_meV_per_atom": 28, "magnetic_order": "none"}, "notes_on_the_results": {"notes": ["The remaining notes are on the crystal's structure and ground state.", "The crystal lies 28 meV per atom above another structure of this formula, one built by analogy with a form of BaTiO₃, in space group Amm2."]}, "run_times": {"this_property": ["Our DFT code, r²SCAN single point with Bader charges (5 atoms, 9×9×9 k-mesh): 5 s on 4 vCPUs (Intel Xeon)."]}}